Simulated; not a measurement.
{"property": "nucleation of a metal on a surface: a small cluster, flat against heaped", "metal": "Re", "atoms": 4, "substrate": "α-cristobalite SiO₂(101) with 4.9 F per nm²", "series": ["Re clusters on α-cristobalite SiO₂(101) with 4.9 F per nm², by the number of atoms", "Clusters of 4 atoms on α-cristobalite SiO₂(101) with 4.9 F per nm², by the metal", "Clusters of 4 Re atoms, by the substrate"], "slab": "The slab was cut from the bulk crystal, with two sheets of tetrahedra. Its lowest layers are held at the bulk's places, and their cut bonds are capped with H. Its top was annealed with the learned potential PET-MAD-S 1.6, and r²SCAN+rVV10 then chose among several forms. Its cell has 104 atoms.", "method": "Plane-wave PAW DFT, with a dipole correction, a 2×2 k-mesh and 0.03 eV of Gaussian smearing, from which the energies are extrapolated to none. r²SCAN+rVV10 (cutoff 570 eV) chose the structures. PBEsol (510 eV) and rev-vdW-DF2 (510 eV) relaxed those again wherever they give a value, with no wider search. All are on r²SCAN+rVV10's lattice. HSE06+D3(BJ) (510 eV) gives single points on r²SCAN+rVV10's structures. In the DFT code each final energy had a search for lower electronic states with collinear spins, which doesn't try every magnetic order. There is no spin–orbit, zero-point or thermal term, and no vibrations were calculated. The free atom is in each method's lowest state, which needn't be the real atom's.", "search": "The learned potentials PET-MAD-S v1.6.0 and PET-OMat-S v1.0.0 (with D3) and a third one relaxed 490 random, grown and altered starts, and any that split or came within 4.3 Å of its periodic image was dropped. r²SCAN+rVV10 at 450 eV on a 1×1 k-mesh shifted off Γ began to relax 19 of their low structures, and went on with 8, of which 3 had the full settings. A potential also chose some of the relaxations' steps, but every structure here ends on DFT's own forces (at most 0.06 eV/Å, or 0.08 in the other relaxed methods).", "definitions": "A cluster is heaped if an atom sits on top of others, or stands over 1.2 Å above one and clearly further from the slab, so an upright one counts. Any other is called flat, and can be tilted, puckered or even three-dimensional. Either may be a saddle. One under which a bond of the slab has parted counts apart, as reacted. Reactions, alloying and defects weren't searched for. But for their difference, the energies are of the lower of flat and heaped, and a positive binding is a gain.", "known_errors": "This method missed our own marks against measurements. In r²SCAN+rVV10, dimers' binding on metals had a median error of 47% (0.09 eV; always guessing the measured median gives 34%), too strong in 6 of 14, with the right sign in 10 of 11 changes over 0.1 eV. Lone atoms' binding, nearly all on metals, had a median error of 26% (0.53 eV; always guessing the measured median gives 15%), too strong in 21 of 26, with the right sign in 48 of 62 changes over 0.1 eV. Whether the flat cluster of six is the lower gave the observed wetting in 50 of 59 pairs, and wrongly said 'wets' in 9 and 'does not wet' in 0, while guessing that metals alone are wetted gets 50. No nitride, silica or passivated face was among these. A search of twice the effort from another seed, on 25 random pairs of this sort, ended over 0.1 eV lower for 8 of 129 structures and as much higher for 1 (by at most 1.2 eV, or 11% of that one's binding against free atoms). It found 6 forms that the first hadn't, and missed 3. With a denser mesh (and a metal one layer thicker) or a wider sheet, the binding per atom of 12 clusters of four against free atoms moved by at most 0.09 eV (2%). Heaped less flat moved by at most 0.11 eV (10% of its mean size), but for one case whose new search missed the lowest heap, by 2.0 eV.", "doubts": ["Some of these results are doubtful; see the notes after them."], "energies_eV": {"heaped less flat, for the whole cluster (positive if flat is lower)": {"r²SCAN+rVV10": -0.09, "PBEsol": -0.21, "rev-vdW-DF2": -0.03, "HSE06+D3(BJ)": -0.09}, "binding per atom, against lone adatoms": {"r²SCAN+rVV10": 3.04, "PBEsol": 3.96, "rev-vdW-DF2": 3.42, "HSE06+D3(BJ)": 2.31}, "binding of the last atom, against a lone adatom": {"r²SCAN+rVV10": 5.17, "PBEsol": 6.39, "rev-vdW-DF2": 5.57}, "energy per atom over the bulk metal": {"r²SCAN+rVV10": 4.74, "PBEsol": 4.77, "rev-vdW-DF2": 4.51}, "binding per atom, against free atoms": {"r²SCAN+rVV10": 3.22, "PBEsol": 4.01, "rev-vdW-DF2": 3.58, "HSE06+D3(BJ)": 2.65}, "binding against two clusters, of 2 and 2 atoms": {"r²SCAN+rVV10": 5.48, "HSE06+D3(BJ)": 5.01}}, "agreement_on_the_sign": {"heaped less flat, for the whole cluster (positive if flat is lower)": "too close to tell, as a value is within 0.05 eV of zero", "binding per atom, against lone adatoms": "all 4 methods agree"}, "reacted_over_the_lowest_intact_in_r²SCAN+rVV10_eV": -4.55, "structures_in_r²SCAN+rVV10": {"surface_cell_ang": [[12.86, 0.0], [-2.05, 12.69]], "flat": {"shape": "planar", "raised_atoms": 0, "distances_between_neighbours_ang": [2.25, 2.25, 2.25, 2.25, 2.87], "each_atom's_nearest_in_the_slab_ang": ["F 2.45", "O 3.70", "F 3.57", "F 2.35"], "heights_over_the_clean_slab's_highest_atom_but_H_ang": [1.84, 1.99, 1.62, 1.37], "largest_move_of_a_slab_atom_but_H_ang": 0.25, "bader_charge_e": 0.13, "atoms'_Hirshfeld_moments_muB": [-1.1, 1.4, 1.4, 0.3], "moment_of_the_cell_muB": 2.0, "highest_filled_and_lowest_empty_level_on_the_mesh_from_the_vacuum_eV": [-4.17, -3.24], "binding_within_the_cluster_lifted_off_and_frozen_eV": 11.84, "binding_of_that_frozen_cluster_to_the_slab_eV": 0.96, "distance_to_its_periodic_image_ang": 10.0, "atoms_from_its_middle_ang": ["Re -1.53 -0.79 0.13", "Re -0.62 1.27 0.28", "Re 0.66 -1.28 -0.08", "Re 1.49 0.80 -0.33"], "nearest_slab_atoms_ang": ["F 2.71 1.47 -2.23", "F -3.07 -1.28 -1.71"]}, "heaped": {"shape": "three-dimensional", "raised_atoms": 1, "distances_between_neighbours_ang": [2.24, 2.24, 2.26, 2.26, 2.75, 2.86], "each_atom's_nearest_in_the_slab_ang": ["F 2.82", "F 2.56", "O 2.23", "F 4.76"], "heights_over_the_clean_slab's_highest_atom_but_H_ang": [1.65, 1.42, 0.66, 3.19], "largest_move_of_a_slab_atom_but_H_ang": 0.21, "bader_charge_e": 0.15, "atoms'_Hirshfeld_moments_muB": [0.9, 0.8, 0.1, 0.1], "moment_of_the_cell_muB": 2.0, "highest_filled_and_lowest_empty_level_on_the_mesh_from_the_vacuum_eV": [-3.73, -2.98], "binding_within_the_cluster_lifted_off_and_frozen_eV": 11.98, "binding_of_that_frozen_cluster_to_the_slab_eV": 0.92, "distance_to_its_periodic_image_ang": 10.7, "atoms_from_its_middle_ang": ["Re -0.88 1.24 -0.08", "Re 1.43 -0.42 -0.31", "Re -0.66 -0.77 -1.07", "Re 0.11 -0.04 1.46"], "nearest_slab_atoms_ang": ["O -1.16 -1.30 -3.18", "F 3.10 -0.20 -2.24", "F -0.81 3.04 -2.25", "F -2.54 -2.78 -1.76", "Si -0.08 -0.46 -4.11", "Si -2.47 -2.27 -3.24"]}, "reacted": {"shape": "planar", "distances_between_neighbours_ang": [2.28, 2.29, 2.29, 2.3, 2.76], "each_atom's_nearest_in_the_slab_ang": ["F 1.87", "O 2.30, F 2.48", "F 1.87", "O 2.33"], "heights_over_the_clean_slab's_highest_atom_but_H_ang": [0.87, 0.13, 0.56, -0.02], "slab_bonds_parted": {"F–Si": 2}, "largest_move_of_a_slab_atom_but_H_ang": 2.8, "bader_charge_e": 1.51, "atoms'_Hirshfeld_moments_muB": [0.0, 0.0, 0.0, 0.0], "moment_of_the_cell_muB": 0.0, "highest_filled_and_lowest_empty_level_on_the_mesh_from_the_vacuum_eV": [-5.91, -4.44], "distance_to_its_periodic_image_ang": 9.5, "atoms_from_its_middle_ang": ["Re 0.00 1.67 0.49", "Re 1.40 0.01 -0.26", "Re -0.04 -1.72 0.17", "Re -1.36 0.04 -0.40"], "nearest_slab_atoms_ang": ["F -0.08 2.48 2.17", "F -0.16 -2.90 1.63", "O 2.61 0.36 -2.18", "O -2.74 -0.35 -2.24", "Si 0.09 -2.16 -2.17", "Si 0.23 2.64 -1.70", "F 3.72 -0.83 -0.34", "F -3.62 1.48 -0.81", "Si 1.36 0.37 -3.31", "Si 4.01 -0.43 -1.86", "Si -3.65 1.01 -2.33", "O 0.65 -1.06 -3.30", "O 0.44 1.65 -3.03", "O 1.03 -3.49 -2.49", "O 1.54 3.65 -1.76"]}}, "states_in_HSE06+D3(BJ)": {"flat": {"moment_of_the_cell_muB": 2.0, "highest_filled_and_lowest_empty_level_on_the_mesh_from_the_vacuum_eV": [-4.35, -2.94]}, "heaped": {"moment_of_the_cell_muB": 2.0, "highest_filled_and_lowest_empty_level_on_the_mesh_from_the_vacuum_eV": [-3.99, -2.6]}, "clean slab": {"band_edges_from_the_vacuum_on_a_2x2_mesh_through_Gamma_eV": [-10.29, -2.06]}, "D3's_part_of_heaped_less_flat_which_can_jump_with_coordination_eV": -0.01}, "lone_adatom": {"binding_against_the_free_atom_eV": {"r²SCAN+rVV10": 0.18, "PBEsol": 0.06, "rev-vdW-DF2": 0.15, "HSE06+D3(BJ)": 0.34}, "in_r²SCAN+rVV10": {"each_atom's_nearest_in_the_slab_ang": ["F 3.70"], "heights_over_the_clean_slab's_highest_atom_but_H_ang": [1.55], "largest_move_of_a_slab_atom_but_H_ang": 0.04, "bader_charge_e": 0.07, "atoms'_Hirshfeld_moments_muB": [5.0], "moment_of_the_cell_muB": 5.0, "highest_filled_and_lowest_empty_level_on_the_mesh_from_the_vacuum_eV": [-5.03, -3.06]}}, "free_atom's_unpaired_electrons": {"r²SCAN+rVV10": 5.0, "PBEsol": 5.0, "rev-vdW-DF2": 5.0, "HSE06+D3(BJ)": 5.0}, "bulk_metal_cohesive_energy_eV": {"r²SCAN+rVV10": 7.96, "PBEsol": 8.79, "rev-vdW-DF2": 8.08}, "clean_slab_in_r²SCAN+rVV10": {"band_edges_from_the_vacuum_on_a_2x2_mesh_through_Gamma_eV": [-9.39, -2.32]}, "other_runs": "Those of the lone adatom, the clean slab and the other references are in this pair's record of two atoms, and each smaller cluster's in its own.", "notes_on_the_results": {"doubts": ["With 1, 2, 3 and 4 Re a reacted structure lies lower in r²SCAN+rVV10, so the intact ones that the energies use are only metastable."]}, "run_times": ["relaxations with a learned potential, and not DFT, 5 runs (108 atoms): 1 to 26 s each on one shared H100.", "search for a cluster's structures on the learned potential PET-MAD-S v1.6.0 (108 atoms): 1,089 s on 8 vCPUs (AMD EPYC).", "search for a cluster's structures on the learned potential PET-OMat-S v1.0.0 (108 atoms): 778 s on 8 vCPUs (AMD EPYC).", "r²SCAN+rVV10 points of a first look at a cluster, in the DFT code, 10 runs (108 atoms): 226 to 1,108 s each on 8 vCPUs (AMD EPYC, Intel Xeon).", "r²SCAN+rVV10 points of a first look at a cluster (first steps chosen on PET-MAD-S v1.6.0, corrected to them), in the DFT code, 4 runs (108 atoms): 333 to 1,044 s each on 8 vCPUs (AMD EPYC, Intel Xeon).", "r²SCAN+rVV10 points of a first look at a cluster (first steps chosen on PET-OMat-S v1.0.0, corrected to them), in the DFT code, 5 runs (108 atoms): 358 to 859 s each on 8 vCPUs (AMD EPYC, Intel Xeon).", "r²SCAN+rVV10 points that relax a cluster (first steps chosen on PET-MAD-S v1.6.0, corrected to them), in the DFT code, 3 runs (108 atoms): 630 to 1,864 s each on 8 vCPUs (Intel Xeon).", "r²SCAN+rVV10 points that relax a cluster, in the DFT code, 4 runs (108 atoms): 215 to 1,684 s each on 8 vCPUs (Intel Xeon).", "r²SCAN+rVV10 points that relax a cluster (first steps chosen on PET-OMat-S v1.0.0, corrected to them), in the DFT code (108 atoms): 174 s on 8 vCPUs (Intel Xeon).", "r²SCAN+rVV10 points that relax a cluster, with the search for lower states, in the DFT code, 3 runs (108 atoms): 590 to 1,201 s each on 16 vCPUs (AMD EPYC, Intel Xeon).", "r²SCAN+rVV10 points that relax a cluster, with the search for lower states (first steps chosen on PET-OMat-S v1.0.0, corrected to them), in the DFT code (108 atoms): 1,546 s on 16 vCPUs (AMD EPYC).", "PBEsol points that relax a cluster, with the search for lower states, in the DFT code, 2 runs (108 atoms): 247 to 274 s each on 16 vCPUs (AMD EPYC).", "rev-vdW-DF2 points that relax a cluster, with the search for lower states, in the DFT code, 2 runs (108 atoms): 384 to 954 s each on 16 vCPUs (AMD EPYC, Intel Xeon).", "HSE06+D3(BJ) single point of a cluster on its slab, with the search for lower states, in the DFT code, 2 runs (108 atoms): 5,108 to 6,735 s each on 32 vCPUs (Intel Xeon).", "r²SCAN+rVV10 single points of a cluster lifted off its slab, with the search for lower states, in the DFT code, 2 runs (4 atoms): 344 to 392 s each on 8 vCPUs (AMD EPYC 9755)."]}